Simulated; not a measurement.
{"series": "Adsorption of O2 on hydroxylated Al₂O₃", "what_changes": "its form and face", "about": "These values are gathered from the members' own records, and the series may have further members that aren't given here. A pair of members is compared in the methods that have both. The methods disagree on it if two put it in opposite orders, each by more than any stated margin, and it's otherwise too close to tell if one is within that margin. Signs are counted likewise. A percentage is null where the mean size is within the margin. Agreement between methods doesn't show that they're right.", "quantities": [{"quantity": "adsorption energy, in eV", "methods_and_checks": ["Plane-wave PAW DFT, with one adsorbate in a periodic slab's cell. A learned potential proposed the poses, r²SCAN+rVV10 relaxed the best, and the other functionals took its lowest structure, which they relaxed again on metals and left as it was elsewhere, so another form may be lower in them. Each value is for the lowest structure found in which the adsorbate stays whole, counted from the clean slab and the free adsorbate, and is negative for binding. A member that reacted in every start, or in effect in its lowest structure, is missing. Reactions weren't searched for and no barrier was calculated, so a member with no remark on a lower product may be only metastable too. Members can also differ in their cell, as each one's coverage shows, and unlike surfaces in their slab's thickness and in how fully they're ended."], "members": [{"member": "hydroxylated α-Al₂O₃(0001), with 15.3 bridging OH per nm²", "note": "0.7 per nm²; no bond to the surface; its class is unchecked against measurements", "r²SCAN+rVV10": -0.15, "rev-vdW-DF2": -0.12, "RPBE-D3": -0.13, "HSE06-D3": -0.12, "ωB97M-V": -0.14}, {"member": "hydroxylated α-Al₂O₃(1-102), with 4.1 terminal OH and 4.1 bridging OH per nm²", "note": "0.8 per nm²; O bonded to the surface's Al at 2.25 Å; counted from a metastable form of the clean slab; its class is unchecked against measurements", "r²SCAN+rVV10": -0.25, "rev-vdW-DF2": -0.15, "RPBE-D3": -0.06, "HSE06-D3": -0.11, "ωB97M-V": -0.21}, {"member": "amorphous Al₂O₃ with 7.2 OH per nm²", "note": "0.9 per nm²; no bond to the surface, reaching below the outermost atoms; counted from a metastable form of the clean slab; its class is unchecked against measurements", "r²SCAN+rVV10": -0.22, "rev-vdW-DF2": -0.13, "RPBE-D3": -0.1, "HSE06-D3": -0.12, "ωB97M-V": -0.2}], "agreement": {"margin": 0.05, "all methods": {"on_each_member's_sign": {"agree": 3, "disagree": 0}, "on_each_pair's_order": {"agree": 0, "disagree": 1, "too_close_to_tell": 2}}, "rev-vdW-DF2 against r²SCAN+rVV10": {"on_each_member's_sign": {"agree": 3, "disagree": 0}, "on_each_pair's_order": {"agree": 0, "disagree": 0, "too_close_to_tell": 3}, "mean_difference": 0.0733, "mean_absolute_difference_as_percent_of_the_mean_size": 35.5, "mean_absolute_difference_in_changes_between_members_as_percent_of_their_mean_size": 70.0}, "RPBE-D3 against r²SCAN+rVV10": {"on_each_member's_sign": {"agree": 3, "disagree": 0}, "on_each_pair's_order": {"agree": 0, "disagree": 1, "too_close_to_tell": 2}, "mean_difference": 0.11, "mean_absolute_difference_as_percent_of_the_mean_size": 53.2, "mean_absolute_difference_in_changes_between_members_as_percent_of_their_mean_size": 170.0}, "HSE06-D3 against r²SCAN+rVV10": {"on_each_member's_sign": {"agree": 3, "disagree": 0}, "on_each_pair's_order": {"agree": 0, "disagree": 0, "too_close_to_tell": 3}, "mean_difference": 0.09, "mean_absolute_difference_as_percent_of_the_mean_size": 43.5, "mean_absolute_difference_in_changes_between_members_as_percent_of_their_mean_size": 110.0}, "ωB97M-V against r²SCAN+rVV10": {"on_each_member's_sign": {"agree": 3, "disagree": 0}, "on_each_pair's_order": {"agree": 2, "disagree": 0, "too_close_to_tell": 1}, "mean_difference": 0.0233, "mean_absolute_difference_as_percent_of_the_mean_size": 11.3, "mean_absolute_difference_in_changes_between_members_as_percent_of_their_mean_size": 30.0}}}]}